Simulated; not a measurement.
{"material": "P-3m1 Mg₃Sb₂(10-11) on Fddd RuAl₂(001)", "family": "junctions of semiconductors and insulators", "design": {"substrate": "RuAl2", "film": "Mg3Sb2", "fit": 1}, "method": "One abrupt interface between two stoichiometric slabs in vacuum, at 0 K, with the film strained to the substrate. Indices are on the axes of each space group's standard setting. Each crystal was relaxed beforehand in r²SCAN+rVV10 in VASP. The learned potential PET-MAD ranked its faces and endings, and with D3 chose the arrangement, and but for magnetic metals and some other magnets set the film's thinning and inner displacements and each slab's far face, which DFT holds as they are. r²SCAN+rVV10 in our DFT code (PAW, 480 eV, dipole correction) relaxed up to 6 Å on each side of the interface, and the same atoms of each slab alone, for up to three pairs of endings. The values are those of the pair with the highest work of separation less the cost of its two cuts, which is the potential's less what the bare slabs gain in DFT. Band edges are those of the unstrained bulk crystals in HSE06, plus any spin–orbit shift from r²SCAN in VASP, lined up by the atoms' potentials in each slab's middle, and followed to the interface along any field there.", "check_against_measurements": {"summary": "The valence offsets were compared with published measurements on 103 pairs, whatever face was measured, and the conduction offsets on 40, many of them derived from measured gaps. They were 0.91 and 0.93 eV off (root mean square). Half of the valence offsets were within 0.38 eV, but 19 missed by over 1 eV, and the worst by 3.9 eV. Sorted afterwards, those with a face that is said to be made neutral by a partly filled plane, or with a warning of a field, did no better than predicting no change, and those with a gap of over 6 eV were about 1.2 eV off. The work and the dipole are unchecked. About a fifth of the library was added after this comparison: most of its magnets, ordered alloys and semimetals, every crystal of over 24 atoms, and those with Pr, Nd or a noble gas.", "properties": {"valence offset": {"bar": "missed, with a mean error in a change of 0.92 eV, against a bar of 0.35 and 1.76 for predicting no change", "least_change_taken_as_resolved": "0.95 eV"}, "conduction offset": {"bar": "missed, with a mean error in a change of 0.70 eV, against a bar of 0.35 and 1.42 for predicting no change", "least_change_taken_as_resolved": "0.95 eV"}}}, "warnings": ["Nothing tests how far the two crystals would react in time, or whether this interface could be grown. Other faces, endings or oxygen contents can give very different values."], "caution": "Some of these results are doubtful; see the notes after them.", "substrate": {"formula": "RuAl2", "space_group": "Fddd", "lattice_lengths_A": [4.699, 7.963, 8.772], "face": "(001)", "cells_in_the_ending": 1, "outer_planes_before_relaxing": "RuAl₂, RuAl₂ at 2.2 Å", "on_the_relaxed_bare_face": "each element's outermost atom lies at a depth of 0.0 Å for Al and 0.1 Å for Ru", "hse06_gap_eV": 0.59, "r2scan_rvv10_gap_without_spin_orbit_coupling_eV": 0.18, "spin_orbit_coupling_included": true, "bare_ionisation_energy_eV": 4.37, "bare_electron_affinity_eV": 3.78}, "film": {"formula": "Mg3Sb2", "space_group": "P-3m1", "lattice_lengths_A": [4.559, 4.559, 7.203], "face": "(10-11)", "cells_in_the_ending": 1, "outer_planes_before_relaxing": "Mg, Sb at 0.7 Å, Mg at 1.0 Å, Sb at 1.4 Å", "on_the_relaxed_bare_face": "each element's outermost atom lies at a depth of 0.0 Å for Mg and 0.4 Å for Sb", "note": "The lattice lengths are the unstrained crystal's, and the bare levels the strained film's.", "hse06_gap_eV": 0.52, "r2scan_rvv10_gap_without_spin_orbit_coupling_eV": 0.54, "spin_orbit_coupling_included": true, "bare_ionisation_energy_eV": 3.76, "bare_electron_affinity_eV": 3.24}, "fit": "2 cells of Mg₃Sb₂(10-11) on 4 of RuAl₂(001), with [1-210] along [110], in 74.8 Å² and 202 atoms; the film is strained by +1.7% and −1.7% in the plane and +0.1% along its normal", "values": {"valence_offset_eV": -0.88, "conduction_offset_eV": -0.95, "work_of_separation_J_per_m2": 1.45, "shortest_distance_across_A": 2.71, "interface_dipole_eV": -1.49, "alignment": "a broken gap (type III), with the lower conduction edge in Mg₃Sb₂ and the higher valence edge in RuAl₂"}, "standard_errors": {"valence_offset_eV": 0.2, "conduction_offset_eV": 0.2, "interface_dipole_eV": 0.2}, "definitions": {"valence_offset_eV": "The film's valence edge less the substrate's.", "conduction_offset_eV": "The film's conduction edge less the substrate's.", "work_of_separation_J_per_m2": "The energy to part the interface into two relaxed slabs, with the film still strained.", "shortest_distance_across_A": "The shortest distance between an atom of the substrate and one of the film.", "interface_dipole_eV": "How far joining raises the film's levels against the substrate's, from where a common vacuum level puts them.", "standard_errors": "Rough allowances for tied endings, a field in a slab, charge in r²SCAN's bands or a semimetal's gap on the k-mesh. They aren't statistical, and leave out the method's own error."}, "search": ["the learned potential PET-MAD, with D3's dispersion, relaxed 32 placings, and has a work of separation of 1.43 J/m² for this one", "RuAl₂ ends, before relaxing and in one cell of its face, in RuAl₂, RuAl₂ at 2.2 Å", "Mg₃Sb₂ ends, before relaxing and in one cell of its face, in Mg, Sb at 0.7 Å, Mg at 1.0 Å, Sb at 1.4 Å"], "other_endings": [], "bonding": "shortest distance across 2.71 Å (Mg–Al, the film's atom first); contacts within 1.17 times their covalent radii and 0.7 Å of both atoms' shortest: Mg–Al 10.7 per nm² at 2.71–3.04 Å, Mg–Ru 5.3 per nm² at 2.72–3.20 Å, Sb–Ru 5.3 per nm² at 2.84–2.92 Å, Sb–Al 5.3 per nm² at 2.88–3.02 Å", "structure": {"cell_A": [[4.623, 0.0, 0.0], [-0.308, 16.188, 0.0], [0.0, 0.0, 60.48]], "symbols": "Ru Al Al Ru Al Al Ru Al Al Ru Al Al Ru Al Al Ru Al Al Ru Al Al Ru Al Al Ru Al Al Ru Al Al Ru Al Al Ru Al Al Ru Al Al Ru Al Al Ru Al Al Ru Al Al Ru Al Al Ru Al Al Ru Al Al Ru Al Al Ru Al Al Ru Al Al Ru Al Al Ru Al Al Ru Al Al Ru Al Al Ru Al Al Ru Al Al Ru Al Al Ru Al Al Ru Al Al Ru Al Al Ru Al Al Ru Al Al Ru Al Al Ru Al Al Ru Al Al Ru Al Al Ru Al Al Ru Al Al Ru Al Al Ru Al Al Ru Al Al Ru Al Al Mg Sb Mg Sb Mg Mg Sb Mg Sb Mg Mg Sb Mg Sb Mg Mg Sb Mg Sb Mg Mg Sb Mg Sb Mg Mg Sb Mg Sb Mg Mg Sb Mg Sb Mg Mg Sb Mg Sb Mg Mg Sb Mg Sb Mg Mg Sb Mg Sb Mg Mg Sb Mg Sb Mg Mg Sb Mg Sb Mg Mg Sb Mg Sb Mg Mg Sb Mg Sb Mg", "substrate_atoms": 132, "positions_from_the_learned_potential_A": [[0.96, 10.11, 7.28], [3.33, 8.75, 7.08], [3.21, 11.48, 7.08], [4.47, 8.09, 9.43], [2.11, 9.42, 9.35], [-0.19, 10.81, 9.35], [2.16, 8.09, 11.58], [2.14, 10.8, 11.55], [4.41, 9.43, 11.55], [3.27, 10.12, 13.74], [0.91, 11.45, 13.74], [1.02, 8.79, 13.74], [0.96, 10.12, 15.94], [3.33, 8.79, 15.94], [3.22, 11.45, 15.94], [-0.15, 8.09, 18.13], [2.1, 9.43, 18.13], [-0.18, 10.81, 18.13], [2.16, 8.09, 20.32], [2.13, 10.81, 20.32], [4.41, 9.43, 20.32], [3.27, 10.12, 22.52], [0.91, 11.45, 22.52], [1.02, 8.79, 22.52], [0.96, 10.12, 24.69], [3.34, 8.79, 24.69], [3.22, 11.45, 24.72], [-0.14, 8.11, 26.87], [2.1, 9.43, 26.87], [-0.18, 10.8, 26.92], [2.16, 8.11, 29.03], [2.13, 10.84, 29.06], [-0.13, 9.42, 29.15], [3.2, 14.16, 7.28], [0.94, 12.8, 7.08], [0.82, 15.53, 7.08], [2.08, 12.14, 9.43], [4.34, 13.46, 9.35], [2.04, 14.86, 9.35], [4.39, 12.14, 11.58], [-0.25, 14.85, 11.55], [2.02, 13.47, 11.55], [0.89, 14.16, 13.74], [3.14, 15.5, 13.74], [3.25, 12.83, 13.74], [3.2, 14.16, 15.94], [0.94, 12.83, 15.94], [0.83, 15.5, 15.94], [2.08, 12.14, 18.13], [4.34, 13.47, 18.13], [2.06, 14.86, 18.13], [-0.23, 12.14, 20.32], [-0.25, 14.86, 20.32], [2.03, 13.47, 20.32], [0.89, 14.16, 22.52], [3.14, 15.5, 22.52], [3.25, 12.83, 22.52], [3.19, 14.17, 24.69], [0.95, 12.83, 24.69], [0.83, 15.5, 24.71], [2.07, 12.15, 26.88], [4.32, 13.43, 26.84], [2.05, 14.84, 26.91], [-0.23, 12.15, 29.06], [-0.23, 14.85, 28.93], [2.04, 13.46, 29.19], [1.12, 2.02, 7.28], [3.49, 0.65, 7.08], [3.36, 3.39, 7.08], [4.31, 16.18, 9.43], [2.26, 1.32, 9.35], [-0.04, 2.72, 9.35], [2.0, 16.19, 11.58], [2.29, 2.71, 11.55], [4.57, 1.33, 11.55], [3.43, 2.02, 13.74], [1.06, 3.36, 13.74], [1.17, 0.69, 13.74], [1.12, 2.02, 15.94], [3.48, 0.69, 15.94], [3.37, 3.36, 15.94], [0.0, 0.0, 18.13], [2.26, 1.33, 18.13], [-0.02, 2.72, 18.13], [2.31, 0.0, 20.32], [2.29, 2.72, 20.32], [4.57, 1.33, 20.32], [3.43, 2.02, 22.52], [1.06, 3.36, 22.52], [1.17, 0.69, 22.52], [1.12, 2.03, 24.69], [3.48, 0.69, 24.69], [3.39, 3.35, 24.72], [4.61, 0.02, 26.86], [2.26, 1.33, 26.87], [-0.01, 2.71, 26.92], [2.32, 0.01, 29.03], [2.24, 2.74, 29.06], [4.56, 1.32, 29.14], [3.35, 6.07, 7.28], [1.1, 4.7, 7.08], [0.98, 7.43, 7.08], [2.23, 4.04, 9.43], [4.49, 5.37, 9.35], [2.2, 6.77, 9.35], [4.54, 4.04, 11.58], [-0.1, 6.76, 11.55], [2.18, 5.38, 11.55], [1.04, 6.07, 13.74], [3.3, 7.4, 13.74], [3.41, 4.74, 13.74], [3.35, 6.07, 15.94], [1.09, 4.74, 15.94], [0.99, 7.4, 15.94], [2.23, 4.05, 18.13], [4.49, 5.38, 18.13], [2.21, 6.76, 18.13], [-0.08, 4.05, 20.32], [-0.1, 6.76, 20.32], [2.18, 5.38, 20.32], [1.04, 6.07, 22.52], [3.3, 7.4, 22.52], [3.41, 4.74, 22.52], [3.36, 6.08, 24.69], [1.12, 4.74, 24.69], [1.0, 7.4, 24.71], [2.24, 4.06, 26.89], [4.5, 5.34, 26.85], [2.22, 6.74, 26.91], [4.54, 4.05, 29.07], [4.46, 6.76, 28.95], [2.22, 5.37, 29.2], [0.92, 9.01, 53.4], [3.23, 7.51, 53.05], [1.02, 5.48, 52.35], [3.36, 3.53, 52.4], [3.21, 10.17, 51.59], [3.28, 7.24, 50.21], [0.97, 5.73, 49.49], [3.36, 3.64, 49.29], [3.25, 9.78, 48.8], [0.95, 8.28, 48.13], [1.01, 5.35, 46.72], [3.33, 3.84, 46.05], [3.23, 9.93, 45.69], [0.98, 7.91, 45.33], [3.3, 6.41, 44.66], [3.36, 3.48, 43.25], [3.21, 10.07, 42.58], [0.96, 8.06, 42.22], [3.33, 6.04, 41.87], [1.02, 4.54, 41.2], [3.24, 9.7, 39.78], [0.94, 8.2, 39.11], [3.31, 6.19, 38.76], [1.05, 4.17, 38.4], [3.37, 2.67, 37.73], [0.97, 7.83, 36.32], [3.27, 6.35, 35.6], [1.06, 4.29, 35.52], [0.88, 10.49, 34.89], [3.19, 8.95, 34.39], [3.36, 5.77, 32.85], [1.01, 4.41, 31.75], [0.89, 10.67, 31.77], [3.28, 8.59, 31.62], [1.02, 7.18, 31.35], [3.38, 0.91, 53.4], [0.77, 15.6, 53.05], [3.18, 13.58, 52.35], [0.9, 11.63, 52.4], [1.05, 2.07, 51.59], [0.82, 15.33, 50.21], [3.13, 13.82, 49.49], [0.9, 11.73, 49.29], [1.1, 1.69, 48.8], [3.42, 0.18, 48.13], [3.17, 13.44, 46.72], [0.87, 11.94, 46.05], [1.08, 1.83, 45.69], [3.14, 16.0, 45.33], [0.83, 14.5, 44.66], [0.9, 11.57, 43.25], [1.06, 1.97, 42.58], [3.12, 16.15, 42.22], [0.86, 14.13, 41.87], [3.18, 12.63, 41.2], [1.09, 1.61, 39.78], [3.4, 0.1, 39.11], [0.84, 14.28, 38.76], [3.21, 12.26, 38.4], [0.9, 10.76, 37.73], [3.12, 15.92, 36.32], [0.83, 14.44, 35.61], [3.18, 12.39, 35.52], [3.47, 2.39, 34.89], [1.16, 0.85, 34.4], [0.89, 13.86, 32.85], [3.27, 12.5, 31.73], [3.46, 2.56, 31.78], [1.21, 0.5, 31.61], [3.18, 15.28, 31.33]], "relaxed_positions_A": [[0.96, 10.11, 7.28], [3.33, 8.75, 7.08], [3.21, 11.48, 7.08], [4.47, 8.09, 9.43], [2.11, 9.42, 9.35], [-0.19, 10.81, 9.35], [2.16, 8.09, 11.58], [2.14, 10.8, 11.55], [4.41, 9.43, 11.55], [3.27, 10.12, 13.74], [0.91, 11.45, 13.74], [1.02, 8.79, 13.74], [0.96, 10.12, 15.94], [3.33, 8.79, 15.94], [3.22, 11.45, 15.94], [-0.15, 8.09, 18.13], [2.1, 9.43, 18.13], [-0.18, 10.81, 18.13], [2.16, 8.09, 20.32], [2.13, 10.81, 20.32], [4.41, 9.43, 20.32], [3.27, 10.12, 22.52], [0.91, 11.45, 22.52], [1.02, 8.79, 22.52], [0.96, 10.13, 24.71], [3.34, 8.79, 24.7], [3.22, 11.45, 24.72], [-0.14, 8.12, 26.89], [2.11, 9.42, 26.89], [-0.19, 10.8, 26.93], [2.16, 8.11, 29.08], [2.14, 10.83, 29.08], [-0.13, 9.41, 29.15], [3.2, 14.16, 7.28], [0.94, 12.8, 7.08], [0.82, 15.53, 7.08], [2.08, 12.14, 9.43], [4.34, 13.46, 9.35], [2.04, 14.86, 9.35], [4.39, 12.14, 11.58], [-0.25, 14.85, 11.55], [2.02, 13.47, 11.55], [0.89, 14.16, 13.74], [3.14, 15.5, 13.74], [3.25, 12.83, 13.74], [3.2, 14.16, 15.94], [0.94, 12.83, 15.94], [0.83, 15.5, 15.94], [2.08, 12.14, 18.13], [4.34, 13.47, 18.13], [2.06, 14.86, 18.13], [-0.23, 12.14, 20.32], [-0.25, 14.86, 20.32], [2.03, 13.47, 20.32], [0.89, 14.16, 22.52], [3.14, 15.5, 22.52], [3.25, 12.83, 22.52], [3.19, 14.17, 24.71], [0.94, 12.83, 24.69], [0.83, 15.5, 24.71], [2.06, 12.15, 26.91], [4.31, 13.43, 26.86], [2.03, 14.83, 26.92], [-0.23, 12.15, 29.12], [-0.23, 14.84, 28.98], [2.04, 13.45, 29.18], [1.12, 2.02, 7.28], [3.49, 0.65, 7.08], [3.36, 3.39, 7.08], [4.31, 16.18, 9.43], [2.26, 1.32, 9.35], [-0.04, 2.72, 9.35], [2.0, 16.19, 11.58], [2.29, 2.71, 11.55], [4.57, 1.33, 11.55], [3.43, 2.02, 13.74], [1.06, 3.36, 13.74], [1.17, 0.69, 13.74], [1.12, 2.02, 15.94], [3.48, 0.69, 15.94], [3.37, 3.36, 15.94], [0.0, 0.0, 18.13], [2.26, 1.33, 18.13], [-0.02, 2.72, 18.13], [2.31, 0.0, 20.32], [2.29, 2.72, 20.32], [4.57, 1.33, 20.32], [3.43, 2.02, 22.52], [1.06, 3.36, 22.52], [1.17, 0.69, 22.52], [1.12, 2.03, 24.71], [3.48, 0.7, 24.69], [3.39, 3.36, 24.72], [4.6, 0.02, 26.89], [2.26, 1.32, 26.88], [-0.01, 2.71, 26.93], [2.31, 0.01, 29.07], [2.24, 2.74, 29.07], [4.54, 1.31, 29.14], [3.35, 6.07, 7.28], [1.1, 4.7, 7.08], [0.98, 7.43, 7.08], [2.23, 4.04, 9.43], [4.49, 5.37, 9.35], [2.2, 6.77, 9.35], [4.54, 4.04, 11.58], [-0.1, 6.76, 11.55], [2.18, 5.38, 11.55], [1.04, 6.07, 13.74], [3.3, 7.4, 13.74], [3.41, 4.74, 13.74], [3.35, 6.07, 15.94], [1.09, 4.74, 15.94], [0.99, 7.4, 15.94], [2.23, 4.05, 18.13], [4.49, 5.38, 18.13], [2.21, 6.76, 18.13], [-0.08, 4.05, 20.32], [-0.1, 6.76, 20.32], [2.18, 5.38, 20.32], [1.04, 6.07, 22.52], [3.3, 7.4, 22.52], [3.41, 4.74, 22.52], [3.36, 6.07, 24.71], [1.12, 4.74, 24.69], [1.0, 7.4, 24.71], [2.25, 4.06, 26.91], [4.51, 5.34, 26.87], [2.23, 6.75, 26.93], [4.53, 4.05, 29.13], [4.47, 6.76, 28.99], [2.22, 5.36, 29.19], [0.92, 8.96, 53.49], [3.24, 7.46, 53.14], [1.02, 5.44, 52.44], [3.37, 3.49, 52.49], [3.22, 10.12, 51.67], [3.29, 7.2, 50.3], [0.98, 5.69, 49.57], [3.37, 3.59, 49.38], [3.26, 9.74, 48.89], [0.95, 8.23, 48.22], [1.02, 5.3, 46.8], [3.34, 3.8, 46.13], [3.24, 9.88, 45.78], [0.98, 7.87, 45.42], [3.3, 6.36, 44.75], [3.37, 3.43, 43.34], [3.22, 10.02, 42.67], [0.96, 8.01, 42.31], [3.33, 6.0, 41.95], [1.03, 4.49, 41.28], [3.25, 9.66, 39.87], [0.94, 8.15, 39.2], [3.31, 6.14, 38.84], [1.05, 4.13, 38.49], [3.37, 2.62, 37.82], [0.97, 7.79, 36.4], [3.27, 6.31, 35.63], [1.06, 4.26, 35.54], [0.89, 10.42, 35.0], [3.18, 8.91, 34.39], [3.4, 5.71, 32.86], [1.07, 4.35, 31.79], [0.86, 10.65, 31.73], [3.33, 8.55, 31.63], [1.08, 7.14, 31.37], [3.39, 0.87, 53.49], [0.77, 15.56, 53.14], [3.18, 13.53, 52.44], [0.9, 11.58, 52.49], [1.06, 2.03, 51.67], [0.82, 15.29, 50.3], [3.13, 13.78, 49.57], [0.9, 11.69, 49.38], [1.1, 1.64, 48.89], [3.42, 0.14, 48.22], [3.18, 13.4, 46.8], [0.87, 11.89, 46.13], [1.08, 1.79, 45.78], [3.14, 15.96, 45.42], [0.84, 14.46, 44.75], [0.9, 11.53, 43.34], [1.06, 1.93, 42.67], [3.12, 16.11, 42.31], [0.87, 14.09, 41.95], [3.18, 12.59, 41.28], [1.09, 1.56, 39.87], [3.41, 0.06, 39.2], [0.85, 14.24, 38.84], [3.21, 12.22, 38.49], [0.91, 10.72, 37.82], [3.13, 15.88, 36.4], [0.84, 14.41, 35.64], [3.19, 12.35, 35.53], [3.47, 2.32, 35.0], [1.18, 0.81, 34.4], [0.86, 13.81, 32.86], [3.22, 12.44, 31.78], [3.49, 2.53, 31.73], [1.16, 0.47, 31.63], [3.12, 15.24, 31.36]], "largest_force_eV_per_A": 0.021}, "notes_on_the_results": {"warnings": ["The slab of RuAl₂ carries a field, by which its levels are put 0.27 eV lower at the interface than in its middle. The values are less sure for that.", "Alone, the slab of RuAl₂ has states deep in its gap, as a face that isn't fully reconstructed does. Its bare levels, the dipole and the work may therefore be far from a real surface's, and so may the line-up where the crystals hardly bond.", "The slab of Mg₃Sb₂ carries a field, by which its levels are put 0.15 eV lower at the interface than in its middle. The values are less sure for that.", "In r²SCAN's narrower gaps the two crystals' bands overlap, so charge that passes between them may make the offsets too small."]}, "run_times": ["structure search with the learned potential PET-MAD and D3 (202 atoms): 259 s on 16 vCPUs (AMD EPYC).", "r²SCAN+rVV10 potentials and edges of a bulk crystal in our DFT code, 2 runs (5 to 6 atoms): 6 to 9 s each on 16 vCPUs (AMD EPYC).", "HSE06 band edges of a bulk crystal in our DFT code, 2 runs (5 to 6 atoms): 8 to 12 s each on 16 vCPUs (AMD EPYC, Intel Xeon).", "r²SCAN+rVV10 relaxation of a slab in our DFT code, 3 runs (70 to 202 atoms): 121 to 1,052 s each on 16 vCPUs (Intel Xeon).", "r²SCAN+rVV10 single point of a slab in our DFT code, 3 runs (70 to 202 atoms): 82 to 1,072 s each on 16 vCPUs (Intel Xeon)."]}